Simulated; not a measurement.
{"material": "I-42d CuAlTe₂(001) on I4₁/amd ZrSiO₄(110)", "family": "junctions of semiconductors and insulators", "design": {"substrate": "ZrSiO4", "film": "CuAlTe2", "fit": 1}, "method": "One abrupt interface between two stoichiometric slabs in vacuum, at 0 K, with the film strained to the substrate. Indices are on the axes of each space group's standard setting. Each crystal was relaxed beforehand in r²SCAN+rVV10 in VASP. The learned potential PET-MAD ranked its faces and endings, and with D3 chose the arrangement, and but for magnetic metals and some other magnets set the film's thinning and inner displacements and each slab's far face, which DFT holds as they are. r²SCAN+rVV10 in our DFT code (PAW, 480 eV, dipole correction) relaxed up to 6 Å on each side of the interface, and the same atoms of each slab alone, for up to three pairs of endings. The values are those of the pair with the highest work of separation less the cost of its two cuts, which is the potential's less what the bare slabs gain in DFT. Band edges are those of the unstrained bulk crystals in HSE06, plus any spin–orbit shift from r²SCAN in VASP, lined up by the atoms' potentials in each slab's middle, and followed to the interface along any field there.", "check_against_measurements": {"summary": "The valence offsets were compared with published measurements on 103 pairs, whatever face was measured, and the conduction offsets on 40, many of them derived from measured gaps. They were 0.91 and 0.93 eV off (root mean square). Half of the valence offsets were within 0.38 eV, but 19 missed by over 1 eV, and the worst by 3.9 eV. Sorted afterwards, those with a face that is said to be made neutral by a partly filled plane, or with a warning of a field, did no better than predicting no change, and those with a gap of over 6 eV were about 1.2 eV off. The work and the dipole are unchecked. About a fifth of the library was added after this comparison: most of its magnets, ordered alloys and semimetals, every crystal of over 24 atoms, and those with Pr, Nd or a noble gas.", "properties": {"valence offset": {"bar": "missed, with a mean error in a change of 0.92 eV, against a bar of 0.35 and 1.76 for predicting no change", "least_change_taken_as_resolved": "0.95 eV"}, "conduction offset": {"bar": "missed, with a mean error in a change of 0.70 eV, against a bar of 0.35 and 1.42 for predicting no change", "least_change_taken_as_resolved": "0.95 eV"}}}, "known_limit": "Our DFT code often warns that a k-mesh, which is shifted off Γ, lacks the crystal's symmetry. For 107 bulk crystals with that warning, the HSE06 gaps were within 0.1 eV of VASP's. Its effect on the slabs is untested.", "warnings": ["Nothing tests how far the two crystals would react in time, or whether this interface could be grown. Other faces, endings or oxygen contents can give very different values."], "caution": "Some of these results are doubtful; see the notes after them.", "substrate": {"formula": "ZrSiO4", "space_group": "I4_1/amd", "lattice_lengths_A": [6.605, 6.605, 5.99], "face": "(110)", "cells_in_the_ending": 1, "outer_planes_before_relaxing": "O₂, ZrSi at 0.9 Å, O₂ at 1.7 Å, O₂ at 2.3 Å", "on_the_relaxed_bare_face": "each element's outermost atom lies at a depth of 0.0 Å for O, 0.8 Å for Si and 1.0 Å for Zr", "hse06_gap_eV": 6.49, "r2scan_rvv10_gap_without_spin_orbit_coupling_eV": 5.27, "spin_orbit_coupling_included": true, "bare_ionisation_energy_eV": 9.27, "bare_electron_affinity_eV": 2.78}, "film": {"formula": "CuAlTe2", "space_group": "I-42d", "lattice_lengths_A": [6.017, 6.017, 11.96], "face": "(001)", "cells_in_the_ending": 1, "outer_planes_before_relaxing": "Te, CuAl at 1.5 Å, Te₂ at 3.0 Å (the cut goes through a plane of Te₂, and leaves it partly filled, with Te)", "on_the_relaxed_bare_face": "each element's outermost atom lies at a depth of 0.0 Å for Te, 2.0 Å for Cu and 2.0 Å for Al", "note": "The lattice lengths are the unstrained crystal's, and the bare levels the strained film's.", "hse06_gap_eV": 2.11, "r2scan_rvv10_gap_without_spin_orbit_coupling_eV": 1.69, "spin_orbit_coupling_included": true, "bare_ionisation_energy_eV": 5.91, "bare_electron_affinity_eV": 3.8}, "fit": "3 cells of CuAlTe₂(001) on 4 of ZrSiO₄(110), with [010] along [001], in 111.9 Å² and 276 atoms; the film is strained by +3.5% and −0.5% in the plane and −1.9% along its normal", "values": {"valence_offset_eV": 3.32, "conduction_offset_eV": -1.06, "work_of_separation_J_per_m2": 0.12, "shortest_distance_across_A": 3.22, "interface_dipole_eV": -0.04, "alignment": "straddling (type I), with the lower conduction edge in CuAlTe₂ and the higher valence edge in CuAlTe₂"}, "standard_errors": {}, "definitions": {"valence_offset_eV": "The film's valence edge less the substrate's.", "conduction_offset_eV": "The film's conduction edge less the substrate's.", "work_of_separation_J_per_m2": "The energy to part the interface into two relaxed slabs, with the film still strained.", "shortest_distance_across_A": "The shortest distance between an atom of the substrate and one of the film.", "interface_dipole_eV": "How far joining raises the film's levels against the substrate's, from where a common vacuum level puts them."}, "search": ["the learned potential PET-MAD, with D3's dispersion, relaxed 32 placings, and has a work of separation of 0.11 J/m² for this one", "ZrSiO₄ ends, before relaxing and in one cell of its face, in O₂, ZrSi at 0.9 Å, O₂ at 1.7 Å, O₂ at 2.3 Å", "CuAlTe₂ ends, before relaxing and in one cell of its face, in Te, CuAl at 1.5 Å, Te₂ at 3.0 Å (the cut goes through a plane of Te₂, and leaves it partly filled, with Te)"], "other_endings": [], "bonding": "shortest distance across 3.22 Å (Te–O, the film's atom first); contacts within 1.17 times their covalent radii and 0.7 Å of both atoms' shortest: none", "structure": {"cell_A": [[3.233, 5.042, 0.0], [-15.728, 10.084, 0.0], [0.0, 0.0, 56.0]], "symbols": "O O Zr Si O O O O Zr Si O O O O Zr Si O O O O Zr Si O O O O Zr Si O O O O Zr Si O O O O Zr Si O O O O Zr Si O O O O Zr Si O O O O Zr Si O O O O Zr Si O O O O Zr Si O O O O Zr Si O O O O Zr Si O O O O Zr Si O O O O Zr Si O O O O Zr Si O O O O Zr Si O O O O Zr Si O O O O Zr Si O O O O Zr Si O O O O Zr Si O O O O Zr Si O O O O Zr Si O O O O Zr Si O O O O Zr Si O O O O Zr Si O O O O Zr Si O O O O Zr Si O O O O Zr Si O O O O Zr Si O O O O Zr Si O O Te Cu Al Te Te Cu Al Te Te Cu Al Te Te Cu Al Te Te Cu Al Te Te Cu Al Te Te Cu Al Te Te Cu Al Te Te Cu Al Te Te Cu Al Te Te Cu Al Te Te Cu Al Te Te Cu Al Te Te Cu Al Te Te Cu Al Te Te Cu Al Te Te Cu Al Te Te Cu Al Te Te Cu Al Te Te Cu Al Te Te Cu Al Te", "substrate_atoms": 192, "positions_from_the_learned_potential_A": [[-3.67, 6.14, 6.85], [-8.81, 8.98, 6.83], [-7.41, 10.08, 7.88], [-9.02, 7.56, 7.64], [-4.83, 7.28, 8.58], [-7.68, 7.86, 8.59], [-6.54, 5.46, 9.28], [-5.96, 9.67, 9.29], [-6.25, 7.56, 10.11], [-10.18, 10.09, 10.14], [-8.0, 6.4, 11.0], [-4.49, 8.72, 10.99], [-7.27, 8.72, 11.59], [-5.23, 6.41, 11.59], [-9.02, 7.56, 12.46], [-7.41, 10.08, 12.46], [-8.71, 9.65, 13.32], [-3.79, 5.48, 13.32], [-4.94, 8.0, 13.93], [-7.55, 7.12, 13.93], [-10.18, 10.08, 14.79], [-6.25, 7.56, 14.79], [-6.39, 8.93, 15.65], [-6.1, 6.2, 15.65], [-3.33, 6.2, 16.27], [-9.17, 8.93, 16.27], [-5.09, 5.04, 17.13], [-9.02, 7.56, 17.13], [-4.78, 7.12, 17.99], [-7.72, 8.0, 17.99], [-6.56, 5.48, 18.6], [-5.94, 9.65, 18.6], [-6.25, 7.56, 19.46], [-10.18, 10.08, 19.46], [-8.0, 6.4, 20.34], [-4.49, 8.72, 20.34], [-7.27, 8.72, 20.93], [-5.23, 6.41, 20.94], [-9.02, 7.57, 21.8], [-7.41, 10.09, 21.78], [-8.73, 9.67, 22.64], [-3.77, 5.46, 22.65], [-4.9, 7.86, 23.34], [-7.6, 7.27, 23.33], [-4.64, 10.08, 24.03], [-6.25, 7.56, 24.28], [-6.05, 8.98, 25.09], [-6.46, 6.14, 25.09], [-9.22, 6.14, 6.85], [-11.13, 14.02, 6.83], [-12.96, 10.08, 7.88], [-11.34, 12.6, 7.64], [-10.37, 7.28, 8.58], [-9.99, 12.9, 8.59], [-8.86, 10.5, 9.28], [-11.51, 9.67, 9.29], [-11.8, 7.56, 10.11], [3.23, 5.04, 10.14], [-10.32, 11.45, 11.0], [-10.04, 8.72, 10.99], [-12.81, 8.72, 11.59], [-7.54, 11.45, 11.59], [-11.34, 12.61, 12.46], [-12.95, 10.08, 12.46], [-14.26, 9.65, 13.32], [-6.1, 10.52, 13.32], [-10.49, 8.0, 13.93], [-9.87, 12.17, 13.93], [3.23, 5.04, 14.79], [-8.56, 12.61, 14.79], [-11.94, 8.93, 15.65], [-8.42, 11.24, 15.65], [-8.88, 6.2, 16.27], [-11.48, 13.97, 16.27], [-7.41, 10.08, 17.13], [-11.34, 12.61, 17.13], [-10.33, 7.12, 17.99], [-10.03, 13.04, 17.99], [-8.88, 10.52, 18.6], [-11.48, 9.65, 18.6], [-8.56, 12.61, 19.46], [3.23, 5.04, 19.46], [-10.32, 11.45, 20.33], [-10.04, 8.72, 20.34], [-12.81, 8.72, 20.93], [-7.54, 11.45, 20.93], [-11.34, 12.6, 21.8], [-12.95, 10.08, 21.78], [-14.27, 9.67, 22.63], [-6.09, 10.5, 22.65], [-10.45, 7.87, 23.33], [-9.91, 12.3, 23.33], [-10.18, 10.09, 24.04], [-11.8, 7.57, 24.27], [-11.63, 8.99, 25.06], [-8.74, 11.19, 25.07], [-11.53, 11.18, 6.85], [-0.95, 3.94, 6.83], [0.46, 5.04, 7.88], [-1.16, 2.52, 7.64], [-12.69, 12.32, 8.58], [0.18, 2.82, 8.59], [-14.41, 10.5, 9.28], [1.9, 4.63, 9.29], [1.62, 2.52, 10.11], [-2.32, 5.04, 10.14], [-0.14, 1.36, 11.0], [-12.36, 13.76, 10.99], [0.6, 3.68, 11.59], [-13.09, 11.45, 11.59], [-1.16, 2.52, 12.46], [0.46, 5.04, 12.46], [-0.85, 4.6, 13.32], [-11.65, 10.52, 13.32], [-12.81, 13.04, 13.93], [0.31, 2.08, 13.93], [-2.32, 5.04, 14.79], [1.62, 2.52, 14.79], [1.47, 3.89, 15.65], [-13.97, 11.24, 15.65], [-11.19, 11.24, 16.27], [-1.3, 3.89, 16.27], [-12.95, 10.08, 17.13], [-1.16, 2.52, 17.13], [-12.64, 12.17, 17.99], [0.15, 2.96, 17.99], [-14.42, 10.52, 18.6], [1.93, 4.6, 18.6], [1.62, 2.52, 19.46], [-2.32, 5.04, 19.46], [-0.14, 1.36, 20.34], [-12.36, 13.76, 20.33], [0.6, 3.68, 20.94], [-13.09, 11.45, 20.93], [-1.16, 2.52, 21.81], [0.46, 5.04, 21.79], [-0.87, 4.63, 22.64], [-11.63, 10.5, 22.64], [-12.76, 12.9, 23.33], [0.27, 2.23, 23.34], [-15.72, 10.08, 24.03], [-14.1, 12.6, 24.28], [1.84, 3.93, 25.1], [-14.29, 11.17, 25.07], [-1.35, 1.09, 6.85], [-3.26, 8.98, 6.83], [-5.09, 5.04, 7.88], [-3.47, 7.56, 7.64], [-2.51, 2.24, 8.58], [-2.13, 7.86, 8.59], [-0.99, 5.46, 9.28], [-3.65, 4.63, 9.29], [-3.93, 2.52, 10.11], [-4.63, 10.09, 10.14], [-2.45, 6.4, 11.0], [-2.18, 3.68, 10.99], [-4.95, 3.68, 11.59], [0.32, 6.41, 11.59], [-3.47, 7.56, 12.46], [-5.09, 5.04, 12.46], [-6.39, 4.6, 13.32], [1.76, 5.48, 13.32], [-2.63, 2.96, 13.93], [-2.0, 7.12, 13.93], [-4.63, 10.08, 14.79], [-0.7, 7.56, 14.79], [-4.08, 3.89, 15.65], [-0.55, 6.2, 15.65], [-1.01, 1.15, 16.27], [-3.62, 8.93, 16.27], [0.46, 5.04, 17.13], [-3.47, 7.56, 17.13], [-2.46, 2.08, 17.99], [-2.17, 8.0, 17.99], [-1.01, 5.48, 18.6], [-3.62, 4.6, 18.6], [-0.7, 7.56, 19.46], [-4.63, 10.08, 19.46], [-2.45, 6.4, 20.34], [-2.18, 3.68, 20.34], [-4.95, 3.68, 20.94], [0.32, 6.41, 20.93], [-3.47, 7.56, 21.81], [-5.09, 5.04, 21.79], [-6.41, 4.63, 22.64], [1.78, 5.46, 22.65], [-2.59, 2.82, 23.34], [-2.05, 7.26, 23.34], [-2.32, 5.04, 24.04], [-0.7, 7.56, 24.29], [-3.74, 3.94, 25.09], [-0.89, 6.13, 25.09], [1.58, 5.28, 49.17], [2.21, 3.95, 47.18], [-12.22, 8.25, 47.09], [0.29, 2.68, 45.87], [-11.32, 13.56, 45.88], [-10.7, 11.49, 44.41], [-14.91, 10.65, 44.39], [1.89, 5.21, 42.92], [-12.79, 11.04, 42.92], [-12.31, 8.97, 41.45], [-13.32, 13.16, 41.45], [-11.18, 13.63, 39.99], [0.27, 2.61, 39.99], [-14.93, 10.64, 38.5], [-10.69, 11.48, 38.54], [-12.83, 11.09, 37.05], [1.93, 5.16, 37.05], [-13.32, 13.17, 35.59], [-12.31, 8.96, 35.58], [0.31, 2.71, 34.12], [-11.22, 13.53, 34.12], [-10.75, 11.47, 32.6], [-14.91, 10.62, 32.67], [1.88, 5.31, 31.23], [-12.85, 11.09, 31.1], [-11.48, 9.18, 29.91], [1.63, 3.03, 29.92], [0.27, 3.16, 27.9], [-3.67, 8.64, 49.17], [-3.04, 7.32, 47.18], [-1.74, 1.53, 47.09], [-4.95, 6.04, 45.87], [-0.84, 6.84, 45.88], [-0.22, 4.77, 44.41], [-4.43, 3.93, 44.39], [-3.35, 8.57, 42.92], [-2.31, 4.32, 42.92], [-1.83, 2.24, 41.45], [-2.83, 6.44, 41.45], [-0.69, 6.91, 39.99], [-4.97, 5.97, 39.99], [-4.44, 3.92, 38.5], [-0.21, 4.76, 38.54], [-2.35, 4.37, 37.05], [-3.31, 8.52, 37.05], [-2.83, 6.44, 35.59], [-1.83, 2.24, 35.58], [-4.93, 6.07, 34.12], [-0.73, 6.81, 34.12], [-0.25, 4.75, 32.61], [-4.43, 3.9, 32.67], [-3.35, 8.68, 31.21], [-2.35, 4.35, 31.14], [-0.97, 2.44, 29.89], [-3.53, 6.38, 29.92], [-4.83, 6.26, 27.85], [-8.91, 12.0, 49.17], [-8.28, 10.68, 47.18], [-6.98, 4.89, 47.09], [-10.19, 9.4, 45.87], [-6.08, 10.2, 45.88], [-5.46, 8.13, 44.41], [-9.67, 7.29, 44.39], [-8.59, 11.93, 42.92], [-7.55, 7.68, 42.92], [-7.07, 5.6, 41.45], [-8.07, 9.8, 41.45], [-5.93, 10.27, 39.99], [-10.21, 9.33, 39.99], [-9.68, 7.28, 38.5], [-5.45, 8.12, 38.54], [-7.59, 7.73, 37.05], [-8.55, 11.88, 37.05], [-8.07, 9.81, 35.59], [-7.07, 5.6, 35.58], [-10.17, 9.43, 34.12], [-5.97, 10.17, 34.12], [-5.48, 8.12, 32.6], [-9.66, 7.26, 32.67], [-8.61, 12.03, 31.22], [-7.58, 7.71, 31.12], [-6.18, 5.82, 29.86], [-8.78, 9.74, 29.93], [-10.13, 9.59, 27.9]], "relaxed_positions_A": [[-3.67, 6.14, 6.85], [-8.81, 8.98, 6.83], [-7.41, 10.08, 7.88], [-9.02, 7.56, 7.64], [-4.83, 7.28, 8.58], [-7.68, 7.86, 8.59], [-6.54, 5.46, 9.28], [-5.96, 9.67, 9.29], [-6.25, 7.56, 10.11], [-10.18, 10.09, 10.14], [-8.0, 6.4, 11.0], [-4.49, 8.72, 10.99], [-7.27, 8.72, 11.59], [-5.23, 6.41, 11.59], [-9.02, 7.56, 12.46], [-7.41, 10.08, 12.46], [-8.71, 9.65, 13.32], [-3.79, 5.48, 13.32], [-4.94, 8.0, 13.93], [-7.55, 7.12, 13.93], [-10.18, 10.08, 14.79], [-6.25, 7.56, 14.79], [-6.39, 8.93, 15.65], [-6.1, 6.2, 15.65], [-3.33, 6.2, 16.27], [-9.17, 8.93, 16.27], [-5.09, 5.04, 17.13], [-9.02, 7.56, 17.13], [-4.78, 7.12, 17.99], [-7.72, 8.0, 17.99], [-6.56, 5.48, 18.6], [-5.94, 9.65, 18.6], [-6.25, 7.56, 19.46], [-10.18, 10.08, 19.46], [-8.01, 6.41, 20.33], [-4.49, 8.72, 20.33], [-7.26, 8.72, 20.93], [-5.23, 6.41, 20.93], [-9.02, 7.57, 21.8], [-7.41, 10.09, 21.78], [-8.73, 9.66, 22.63], [-3.77, 5.46, 22.64], [-4.9, 7.86, 23.34], [-7.6, 7.26, 23.32], [-4.64, 10.08, 24.04], [-6.26, 7.57, 24.27], [-6.08, 9.0, 25.06], [-6.44, 6.14, 25.06], [-9.22, 6.14, 6.85], [-11.13, 14.02, 6.83], [-12.96, 10.08, 7.88], [-11.34, 12.6, 7.64], [-10.37, 7.28, 8.58], [-9.99, 12.9, 8.59], [-8.86, 10.5, 9.28], [-11.51, 9.67, 9.29], [-11.8, 7.56, 10.11], [3.23, 5.04, 10.14], [-10.32, 11.45, 11.0], [-10.04, 8.72, 10.99], [-12.81, 8.72, 11.59], [-7.54, 11.45, 11.59], [-11.34, 12.61, 12.46], [-12.95, 10.08, 12.46], [-14.26, 9.65, 13.32], [-6.1, 10.52, 13.32], [-10.49, 8.0, 13.93], [-9.87, 12.17, 13.93], [3.23, 5.04, 14.79], [-8.56, 12.61, 14.79], [-11.94, 8.93, 15.65], [-8.42, 11.24, 15.65], [-8.88, 6.2, 16.27], [-11.48, 13.97, 16.27], [-7.41, 10.08, 17.13], [-11.34, 12.61, 17.13], [-10.33, 7.12, 17.99], [-10.03, 13.04, 17.99], [-8.88, 10.52, 18.6], [-11.48, 9.65, 18.6], [-8.56, 12.61, 19.46], [3.23, 5.04, 19.46], [-10.32, 11.45, 20.33], [-10.04, 8.72, 20.33], [-12.81, 8.72, 20.92], [-7.55, 11.45, 20.93], [-11.34, 12.6, 21.8], [-12.95, 10.08, 21.78], [-14.28, 9.66, 22.63], [-6.08, 10.51, 22.63], [-10.44, 7.87, 23.33], [-9.91, 12.29, 23.31], [-10.18, 10.09, 24.04], [-11.8, 7.57, 24.26], [-11.66, 9.01, 25.03], [-8.73, 11.18, 25.04], [-11.53, 11.18, 6.85], [-0.95, 3.94, 6.83], [0.46, 5.04, 7.88], [-1.16, 2.52, 7.64], [-12.69, 12.32, 8.58], [0.18, 2.82, 8.59], [-14.41, 10.5, 9.28], [1.9, 4.63, 9.29], [1.62, 2.52, 10.11], [-2.32, 5.04, 10.14], [-0.14, 1.36, 11.0], [-12.36, 13.76, 10.99], [0.6, 3.68, 11.59], [-13.09, 11.45, 11.59], [-1.16, 2.52, 12.46], [0.46, 5.04, 12.46], [-0.85, 4.6, 13.32], [-11.65, 10.52, 13.32], [-12.81, 13.04, 13.93], [0.31, 2.08, 13.93], [-2.32, 5.04, 14.79], [1.62, 2.52, 14.79], [1.47, 3.89, 15.65], [-13.97, 11.24, 15.65], [-11.19, 11.24, 16.27], [-1.3, 3.89, 16.27], [-12.95, 10.08, 17.13], [-1.16, 2.52, 17.13], [-12.64, 12.17, 17.99], [0.15, 2.96, 17.99], [-14.42, 10.52, 18.6], [1.93, 4.6, 18.6], [1.62, 2.52, 19.46], [-2.32, 5.04, 19.46], [-0.14, 1.36, 20.33], [-12.35, 13.76, 20.33], [0.6, 3.68, 20.93], [-13.1, 11.45, 20.92], [-1.16, 2.52, 21.81], [0.46, 5.04, 21.79], [-0.87, 4.62, 22.64], [-11.63, 10.51, 22.62], [-12.76, 12.91, 23.32], [0.27, 2.22, 23.34], [-15.72, 10.08, 24.04], [-14.1, 12.6, 24.27], [1.82, 3.94, 25.07], [-14.26, 11.16, 25.04], [-1.35, 1.09, 6.85], [-3.26, 8.98, 6.83], [-5.09, 5.04, 7.88], [-3.47, 7.56, 7.64], [-2.51, 2.24, 8.58], [-2.13, 7.86, 8.59], [-0.99, 5.46, 9.28], [-3.65, 4.63, 9.29], [-3.93, 2.52, 10.11], [-4.63, 10.09, 10.14], [-2.45, 6.4, 11.0], [-2.18, 3.68, 10.99], [-4.95, 3.68, 11.59], [0.32, 6.41, 11.59], [-3.47, 7.56, 12.46], [-5.09, 5.04, 12.46], [-6.39, 4.6, 13.32], [1.76, 5.48, 13.32], [-2.63, 2.96, 13.93], [-2.0, 7.12, 13.93], [-4.63, 10.08, 14.79], [-0.7, 7.56, 14.79], [-4.08, 3.89, 15.65], [-0.55, 6.2, 15.65], [-1.01, 1.15, 16.27], [-3.62, 8.93, 16.27], [0.46, 5.04, 17.13], [-3.47, 7.56, 17.13], [-2.46, 2.08, 17.99], [-2.17, 8.0, 17.99], [-1.01, 5.48, 18.6], [-3.62, 4.6, 18.6], [-0.7, 7.56, 19.46], [-4.63, 10.08, 19.46], [-2.46, 6.41, 20.33], [-2.17, 3.68, 20.33], [-4.95, 3.68, 20.93], [0.31, 6.41, 20.93], [-3.47, 7.56, 21.81], [-5.09, 5.04, 21.79], [-6.42, 4.62, 22.64], [1.78, 5.47, 22.64], [-2.59, 2.82, 23.33], [-2.05, 7.26, 23.34], [-2.32, 5.04, 24.05], [-0.7, 7.56, 24.28], [-3.75, 3.95, 25.07], [-0.88, 6.13, 25.07], [1.58, 5.28, 49.16], [2.21, 3.96, 47.17], [-12.22, 8.25, 47.09], [0.29, 2.68, 45.87], [-11.32, 13.56, 45.88], [-10.7, 11.5, 44.41], [-14.91, 10.66, 44.39], [1.89, 5.21, 42.92], [-12.79, 11.05, 42.92], [-12.31, 8.97, 41.45], [-13.32, 13.17, 41.45], [-11.18, 13.64, 39.99], [0.27, 2.61, 39.98], [-14.93, 10.65, 38.5], [-10.69, 11.49, 38.53], [-12.83, 11.09, 37.05], [1.93, 5.16, 37.05], [-13.32, 13.17, 35.58], [-12.31, 8.97, 35.58], [0.31, 2.71, 34.12], [-11.22, 13.54, 34.12], [-10.75, 11.49, 32.6], [-14.89, 10.63, 32.67], [1.89, 5.28, 31.22], [-12.83, 11.07, 31.07], [-11.47, 9.12, 29.9], [1.64, 3.01, 29.9], [0.23, 3.22, 27.9], [-3.67, 8.64, 49.16], [-3.04, 7.32, 47.17], [-1.74, 1.53, 47.09], [-4.95, 6.05, 45.87], [-0.84, 6.84, 45.88], [-0.22, 4.77, 44.41], [-4.43, 3.94, 44.39], [-3.35, 8.57, 42.92], [-2.31, 4.32, 42.92], [-1.83, 2.25, 41.45], [-2.83, 6.44, 41.45], [-0.69, 6.92, 39.99], [-4.97, 5.97, 39.98], [-4.44, 3.93, 38.5], [-0.21, 4.77, 38.53], [-2.35, 4.37, 37.05], [-3.31, 8.53, 37.05], [-2.83, 6.45, 35.58], [-1.83, 2.24, 35.58], [-4.93, 6.07, 34.12], [-0.73, 6.81, 34.12], [-0.25, 4.77, 32.61], [-4.41, 3.92, 32.67], [-3.34, 8.66, 31.21], [-2.33, 4.34, 31.12], [-0.98, 2.39, 29.9], [-3.5, 6.38, 29.91], [-4.84, 6.31, 27.85], [-8.91, 12.0, 49.16], [-8.28, 10.68, 47.17], [-6.98, 4.89, 47.09], [-10.19, 9.41, 45.87], [-6.08, 10.2, 45.88], [-5.46, 8.14, 44.41], [-9.67, 7.3, 44.39], [-8.59, 11.93, 42.92], [-7.55, 7.69, 42.92], [-7.07, 5.61, 41.45], [-8.07, 9.81, 41.45], [-5.93, 10.28, 39.99], [-10.21, 9.33, 39.98], [-9.68, 7.29, 38.5], [-5.45, 8.13, 38.53], [-7.59, 7.73, 37.05], [-8.56, 11.89, 37.05], [-8.07, 9.81, 35.58], [-7.07, 5.6, 35.58], [-10.17, 9.44, 34.12], [-5.97, 10.17, 34.12], [-5.48, 8.13, 32.61], [-9.64, 7.28, 32.67], [-8.6, 12.01, 31.23], [-7.56, 7.7, 31.09], [-6.18, 5.78, 29.87], [-8.74, 9.74, 29.91], [-10.13, 9.68, 27.89]], "largest_force_eV_per_A": 0.044}, "notes_on_the_results": {"warnings": ["CuAlTe₂'s bare levels, and so the dipole, are those of its partly filled plane, and may be far from a real surface's. So may the line-up, where the crystals hardly bond."]}, "run_times": ["structure search with the learned potential PET-MAD and D3 (276 atoms): 845 s on 16 vCPUs (AMD EPYC).", "r²SCAN+rVV10 potentials and edges of a bulk crystal in our DFT code, 2 runs (8 to 12 atoms): 5 to 8 s each on 16 vCPUs (AMD EPYC).", "HSE06 band edges of a bulk crystal in our DFT code, 2 runs (8 to 12 atoms): 9 to 17 s each on 16 vCPUs (AMD EPYC).", "r²SCAN+rVV10 relaxation of a slab in our DFT code (276 atoms): 758 s on 60 vCPUs (AMD EPYC).", "r²SCAN+rVV10 single point of a slab in our DFT code (276 atoms): 496 s on 60 vCPUs (Intel Xeon).", "r²SCAN+rVV10 relaxation of a slab in our DFT code, 2 runs (84 to 192 atoms): 179 to 350 s each on 16 vCPUs (AMD EPYC).", "r²SCAN+rVV10 single point of a slab in our DFT code, 2 runs (84 to 192 atoms): 92 to 143 s each on 16 vCPUs (AMD EPYC, Intel Xeon)."]}